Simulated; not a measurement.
{"material": "P-4m2 AlInP₂(100) [zincblende (110)] on Pbam PbZrO₃(001)", "family": "junctions of semiconductors and insulators", "design": {"substrate": "PbZrO3", "film": "AlInP2", "fit": 1}, "method": "One abrupt interface between two stoichiometric slabs in vacuum, at 0 K, with the film strained to the substrate. Indices are on the axes of each space group's standard setting. Each crystal was relaxed beforehand in r²SCAN+rVV10 in VASP. The learned potential PET-MAD ranked its faces and endings, and with D3 chose the arrangement, and but for magnetic metals and some other magnets set the film's thinning and inner displacements and each slab's far face, which DFT holds as they are. r²SCAN+rVV10 in our DFT code (PAW, 480 eV, dipole correction) relaxed up to 6 Å on each side of the interface, and the same atoms of each slab alone, for up to three pairs of endings. The values are those of the pair with the highest work of separation less the cost of its two cuts, which is the potential's less what the bare slabs gain in DFT. Band edges are those of the unstrained bulk crystals in HSE06, plus any spin–orbit shift from r²SCAN in VASP, lined up by the atoms' potentials in each slab's middle, and followed to the interface along any field there.", "check_against_measurements": {"summary": "The valence offsets were compared with published measurements on 103 pairs, whatever face was measured, and the conduction offsets on 40, many of them derived from measured gaps. They were 0.91 and 0.93 eV off (root mean square). Half of the valence offsets were within 0.38 eV, but 19 missed by over 1 eV, and the worst by 3.9 eV. Sorted afterwards, those with a face that is said to be made neutral by a partly filled plane, or with a warning of a field, did no better than predicting no change, and those with a gap of over 6 eV were about 1.2 eV off. The work and the dipole are unchecked. About a fifth of the library was added after this comparison: most of its magnets, ordered alloys and semimetals, every crystal of over 24 atoms, and those with Pr, Nd or a noble gas.", "properties": {"valence offset": {"bar": "missed, with a mean error in a change of 0.92 eV, against a bar of 0.35 and 1.76 for predicting no change", "least_change_taken_as_resolved": "0.95 eV"}, "conduction offset": {"bar": "missed, with a mean error in a change of 0.70 eV, against a bar of 0.35 and 1.42 for predicting no change", "least_change_taken_as_resolved": "0.95 eV"}}}, "warnings": ["Under this face, AlInP₂'s ordered cell has planes with unlike shares of In and Al, where a random alloy's are alike. So its bare levels and the values belong to this ordering and ending, and needn't be the alloy's.", "Only those faces of PbZrO₃ that have small cells were tried, so it may have one of lower energy.", "AlInP₂ is a small ordered cell, which stands for a crystal whose mixed atoms are usually disordered. Its gap and band edges may differ from a random one's by a few tenths of an eV.", "Nothing tests how far the two crystals would react in time, or whether this interface could be grown. Other faces, endings or oxygen contents can give very different values."], "caution": "Some of these results are doubtful; see the notes after them.", "substrate": {"formula": "PbZrO3", "space_group": "Pbam", "lattice_lengths_A": [5.88, 11.804, 8.193], "face": "(001)", "cells_in_the_ending": 1, "outer_planes_before_relaxing": "Zr₄O₄, O₄ at 0.5 Å, Pb₄O₄ at 2.3 Å", "on_the_relaxed_bare_face": "each element's outermost atom lies at a depth of 0.0 Å for O, 0.4 Å for Zr and 2.1 Å for Pb", "hse06_gap_eV": 3.53, "r2scan_rvv10_gap_without_spin_orbit_coupling_eV": 3.12, "spin_orbit_coupling_included": true, "bare_ionisation_energy_eV": 5.78, "bare_electron_affinity_eV": 2.25}, "film": {"formula": "AlInP2", "space_group": "P-4m2", "lattice_lengths_A": [4.0, 4.0, 5.688], "face": "(100)", "cells_in_the_ending": 1, "outer_planes_before_relaxing": "AlP, InP at 2.0 Å", "on_the_relaxed_bare_face": "each element's outermost atom lies at a depth of 0.0 Å for P, 0.7 Å for Al and 2.1 Å for In", "note": "The lattice lengths are the unstrained crystal's, and the bare levels the strained film's.", "hse06_gap_eV": 2.19, "r2scan_rvv10_gap_without_spin_orbit_coupling_eV": 1.84, "spin_orbit_coupling_included": true, "bare_ionisation_energy_eV": 5.98, "bare_electron_affinity_eV": 3.79}, "fit": "3 cells of AlInP₂(100) on 1 of PbZrO₃(001), with [001] along [100], in 69.4 Å² and 180 atoms; the film is strained by +3.4% and −1.6% in the plane and −0.9% along its normal", "values": {"valence_offset_eV": 2.32, "conduction_offset_eV": 0.97, "work_of_separation_J_per_m2": 1.25, "shortest_distance_across_A": 1.75, "interface_dipole_eV": 2.51, "alignment": "staggered (type II), with the lower conduction edge in PbZrO₃ and the higher valence edge in AlInP₂"}, "standard_errors": {"work_of_separation_J_per_m2": 0.01, "valence_offset_eV": 0.05, "conduction_offset_eV": 0.05, "interface_dipole_eV": 0.06}, "definitions": {"valence_offset_eV": "The film's valence edge less the substrate's.", "conduction_offset_eV": "The film's conduction edge less the substrate's.", "work_of_separation_J_per_m2": "The energy to part the interface into two relaxed slabs, with the film still strained.", "shortest_distance_across_A": "The shortest distance between an atom of the substrate and one of the film.", "interface_dipole_eV": "How far joining raises the film's levels against the substrate's, from where a common vacuum level puts them.", "standard_errors": "Rough allowances for tied endings, a field in a slab, charge in r²SCAN's bands or a semimetal's gap on the k-mesh. They aren't statistical, and leave out the method's own error."}, "search": ["the learned potential PET-MAD, with D3's dispersion, relaxed 48 placings of 6 pairs of endings, and has a work of separation of 1.25 J/m² for this one", "PbZrO₃ ends, before relaxing and in one cell of its face, in Zr₄O₄, O₄ at 0.5 Å, Pb₄O₄ at 2.3 Å", "AlInP₂ ends, before relaxing and in one cell of its face, in AlP, InP at 2.0 Å", "AlInP₂'s indices are on its ordered cell's axes, and its (100) is the (110) face of its parent zincblende"], "other_endings": ["in the same DFT with PbZrO₃ ending in O₄, Zr₄O₄ at 0.5 Å, Pb₄O₄ at 2.4 Å, which ranks 0.01 J/m² behind: valence offset +2.23 eV, conduction offset +0.88 eV, dipole +2.39 eV and work of separation 1.24 J/m², with a bare ionisation energy of 5.81 eV for PbZrO₃ and Al–O nearest across (its joined cell's furthest atom, of O, moved 1.11 Å; less sure, for the start of a reaction or of mixing)", "in the same DFT with AlInP₂ ending in InP, AlP at 2.0 Å, which ranks 0.42 J/m² behind: valence offset +1.47 eV, conduction offset +0.12 eV, dipole +1.52 eV and work of separation 0.83 J/m², with a bare ionisation energy of 5.83 eV for AlInP₂ and In–O nearest across (its joined cell's furthest atom, of O, moved 0.72 Å)", "another pair of endings ties with the first, in this ranking or in the potential's alone, so its values could have come first"], "bonding": "shortest distance across 1.75 Å (Al–O, the film's atom first); contacts within 1.17 times their covalent radii and 0.7 Å of both atoms' shortest: Al–O 4.3 per nm² at 1.75–1.85 Å, P–Zr 4.3 per nm² at 2.62–3.01 Å", "structure": {"cell_A": [[5.88, 0.0, 0.0], [0.0, 11.804, 0.0], [0.0, 0.0, 56.0]], "symbols": "Pb Pb Pb Pb O O O O O O O O Zr Zr Zr Zr O O O O Pb Pb Pb Pb O O O O O O O O Zr Zr Zr Zr O O O O Pb Pb Pb Pb O O O O O O O O Zr Zr Zr Zr O O O O Pb Pb Pb Pb O O O O O O O O Zr Zr Zr Zr O O O O Pb Pb Pb Pb O O O O O O O O Zr Zr Zr Zr O O O O Pb Pb Pb Pb O O O O O O O O Zr Zr Zr Zr O O O O In P Al P In P Al P In P Al P In P Al P In P Al P In P Al P In P Al P In P Al P In P Al P In P Al P In P Al P In P Al P In P Al P In P Al P In P Al P", "substrate_atoms": 120, "positions_from_the_learned_potential_A": [[1.12, 1.36, 6.54], [4.75, 10.45, 6.55], [4.07, 4.54, 6.55], [1.8, 7.26, 6.55], [1.06, 10.87, 6.68], [4.81, 0.95, 6.68], [4.0, 6.84, 6.68], [1.88, 4.95, 6.68], [0.33, 2.7, 8.36], [5.56, 9.1, 8.35], [2.61, 8.61, 8.36], [3.27, 3.2, 8.36], [1.44, 4.42, 8.64], [4.43, 7.38, 8.64], [1.5, 10.32, 8.64], [4.38, 1.48, 8.64], [5.88, 5.9, 8.71], [2.94, 11.8, 8.71], [5.88, 11.8, 9.18], [2.94, 5.9, 9.18], [1.17, 1.44, 10.72], [4.7, 10.37, 10.72], [4.11, 4.47, 10.72], [1.76, 7.35, 10.72], [1.34, 9.96, 10.71], [4.55, 1.85, 10.71], [4.27, 7.75, 10.7], [1.61, 4.05, 10.71], [0.0, 0.0, 12.37], [2.94, 5.9, 12.37], [0.0, 5.9, 12.58], [2.94, 0.0, 12.58], [4.46, 7.37, 12.76], [1.42, 4.43, 12.76], [4.36, 1.47, 12.76], [1.52, 10.34, 12.76], [5.7, 8.99, 13.02], [0.18, 2.82, 13.02], [3.12, 3.09, 13.02], [2.76, 8.72, 13.02], [1.23, 1.52, 14.81], [4.65, 10.28, 14.81], [4.17, 4.38, 14.81], [1.71, 7.42, 14.81], [1.18, 10.69, 14.81], [4.7, 1.11, 14.81], [4.12, 7.01, 14.81], [1.76, 4.79, 14.81], [0.18, 2.82, 16.59], [5.7, 8.99, 16.59], [2.76, 8.72, 16.59], [3.12, 3.09, 16.59], [1.42, 4.43, 16.86], [4.46, 7.37, 16.86], [1.52, 10.34, 16.86], [4.36, 1.47, 16.86], [0.0, 5.9, 17.04], [2.94, 0.0, 17.04], [0.0, 0.0, 17.25], [2.94, 5.9, 17.25], [1.19, 1.45, 18.9], [4.69, 10.35, 18.9], [4.13, 4.45, 18.9], [1.75, 7.35, 18.9], [1.32, 9.95, 18.9], [4.56, 1.86, 18.9], [4.26, 7.76, 18.9], [1.62, 4.04, 18.9], [0.0, 0.0, 20.56], [2.94, 5.9, 20.56], [0.0, 5.9, 20.77], [2.94, 0.0, 20.77], [4.46, 7.37, 20.95], [1.42, 4.43, 20.95], [4.36, 1.47, 20.95], [1.52, 10.34, 20.95], [5.7, 8.99, 21.22], [0.18, 2.82, 21.22], [3.12, 3.09, 21.22], [2.76, 8.72, 21.22], [1.23, 1.52, 23.0], [4.65, 10.28, 23.0], [4.17, 4.38, 23.0], [1.71, 7.42, 23.0], [1.18, 10.69, 23.0], [4.7, 1.11, 23.0], [4.12, 7.01, 23.0], [1.76, 4.79, 23.0], [0.17, 2.78, 24.96], [5.73, 8.96, 24.91], [2.77, 8.75, 24.74], [3.09, 3.0, 24.68], [1.46, 4.44, 25.03], [4.43, 7.37, 25.02], [1.48, 10.35, 25.06], [4.37, 1.44, 25.05], [0.01, 5.9, 25.24], [2.96, 11.77, 25.08], [5.85, 11.77, 25.46], [2.97, 5.87, 25.38], [1.4, 1.57, 27.05], [4.35, 10.44, 27.0], [4.3, 4.41, 27.0], [1.68, 7.4, 27.02], [1.88, 10.21, 27.19], [3.96, 1.54, 27.28], [4.07, 7.86, 27.06], [1.84, 3.86, 27.01], [5.65, 11.73, 28.83], [3.04, 5.76, 28.51], [0.06, 5.79, 28.29], [2.81, 11.73, 29.87], [4.64, 7.27, 28.91], [1.45, 4.5, 28.96], [4.46, 1.62, 29.26], [1.19, 10.43, 29.12], [0.18, 8.7, 28.76], [5.87, 2.96, 28.78], [2.99, 3.07, 29.94], [3.39, 7.99, 30.22], [4.83, 1.67, 48.87], [3.47, 3.63, 49.46], [2.29, 3.64, 47.41], [0.94, 1.67, 47.36], [5.24, 1.67, 45.33], [3.62, 3.64, 45.38], [2.31, 3.64, 43.39], [0.97, 1.67, 43.39], [5.25, 1.67, 41.41], [3.65, 3.64, 41.41], [2.31, 3.64, 39.42], [0.97, 1.67, 39.42], [5.25, 1.67, 37.44], [3.65, 3.64, 37.44], [2.32, 3.68, 35.46], [1.01, 1.69, 35.54], [5.26, 1.68, 33.63], [3.66, 3.62, 33.5], [2.25, 3.36, 31.6], [0.63, 1.65, 31.51], [4.83, 5.6, 48.87], [3.47, 7.57, 49.46], [2.29, 7.57, 47.41], [0.94, 5.6, 47.36], [5.24, 5.6, 45.33], [3.62, 7.57, 45.38], [2.31, 7.57, 43.39], [0.97, 5.6, 43.39], [5.25, 5.61, 41.41], [3.65, 7.58, 41.41], [2.31, 7.57, 39.42], [0.97, 5.6, 39.42], [5.25, 5.61, 37.44], [3.65, 7.58, 37.44], [2.31, 7.57, 35.46], [0.94, 5.61, 35.43], [5.31, 5.57, 33.32], [3.71, 7.55, 33.54], [2.36, 7.68, 31.6], [1.12, 5.59, 31.39], [4.83, 9.54, 48.87], [3.47, 11.5, 49.46], [2.29, 11.5, 47.41], [0.94, 9.54, 47.36], [5.24, 9.54, 45.33], [3.62, 11.51, 45.38], [2.31, 11.5, 43.39], [0.97, 9.54, 43.39], [5.25, 9.54, 41.41], [3.65, 11.51, 41.41], [2.31, 11.5, 39.42], [0.97, 9.54, 39.42], [5.25, 9.54, 37.44], [3.65, 11.51, 37.44], [2.29, 11.49, 35.47], [0.94, 9.54, 35.45], [5.19, 9.59, 33.44], [3.63, 11.58, 33.53], [2.22, 11.7, 31.61], [1.04, 9.64, 31.63]], "relaxed_positions_A": [[1.12, 1.36, 6.54], [4.75, 10.45, 6.55], [4.07, 4.54, 6.55], [1.8, 7.26, 6.55], [1.06, 10.87, 6.68], [4.81, 0.95, 6.68], [4.0, 6.84, 6.68], [1.88, 4.95, 6.68], [0.33, 2.7, 8.36], [5.56, 9.1, 8.35], [2.61, 8.61, 8.36], [3.27, 3.2, 8.36], [1.44, 4.42, 8.64], [4.43, 7.38, 8.64], [1.5, 10.32, 8.64], [4.38, 1.48, 8.64], [5.88, 5.9, 8.71], [2.94, 11.8, 8.71], [5.88, 11.8, 9.18], [2.94, 5.9, 9.18], [1.17, 1.44, 10.72], [4.7, 10.37, 10.72], [4.11, 4.47, 10.72], [1.76, 7.35, 10.72], [1.34, 9.96, 10.71], [4.55, 1.85, 10.71], [4.27, 7.75, 10.7], [1.61, 4.05, 10.71], [0.0, 0.0, 12.37], [2.94, 5.9, 12.37], [0.0, 5.9, 12.58], [2.94, 0.0, 12.58], [4.46, 7.37, 12.76], [1.42, 4.43, 12.76], [4.36, 1.47, 12.76], [1.52, 10.34, 12.76], [5.7, 8.99, 13.02], [0.18, 2.82, 13.02], [3.12, 3.09, 13.02], [2.76, 8.72, 13.02], [1.23, 1.52, 14.81], [4.65, 10.28, 14.81], [4.17, 4.38, 14.81], [1.71, 7.42, 14.81], [1.18, 10.69, 14.81], [4.7, 1.11, 14.81], [4.12, 7.01, 14.81], [1.76, 4.79, 14.81], [0.18, 2.82, 16.59], [5.7, 8.99, 16.59], [2.76, 8.72, 16.59], [3.12, 3.09, 16.59], [1.42, 4.43, 16.86], [4.46, 7.37, 16.86], [1.52, 10.34, 16.86], [4.36, 1.47, 16.86], [0.0, 5.9, 17.04], [2.94, 0.0, 17.04], [0.0, 0.0, 17.25], [2.94, 5.9, 17.25], [1.19, 1.45, 18.9], [4.69, 10.35, 18.9], [4.13, 4.45, 18.9], [1.75, 7.35, 18.9], [1.32, 9.95, 18.9], [4.56, 1.86, 18.9], [4.26, 7.76, 18.9], [1.62, 4.04, 18.9], [0.0, 0.0, 20.56], [2.94, 5.9, 20.56], [0.0, 5.9, 20.77], [2.94, 0.0, 20.77], [4.46, 7.37, 20.95], [1.42, 4.43, 20.95], [4.36, 1.47, 20.95], [1.52, 10.34, 20.95], [5.7, 8.99, 21.22], [0.18, 2.82, 21.22], [3.12, 3.09, 21.22], [2.76, 8.72, 21.22], [1.23, 1.52, 23.0], [4.65, 10.28, 23.0], [4.17, 4.38, 23.0], [1.71, 7.42, 23.0], [1.18, 10.69, 23.0], [4.7, 1.11, 23.0], [4.12, 7.01, 23.0], [1.76, 4.79, 23.0], [0.18, 2.78, 24.94], [5.72, 8.98, 24.9], [2.76, 8.75, 24.72], [3.1, 3.01, 24.67], [1.46, 4.43, 25.03], [4.44, 7.37, 25.03], [1.49, 10.36, 25.07], [4.36, 1.44, 25.07], [0.02, 5.91, 25.22], [2.96, 11.77, 25.03], [5.86, 11.79, 25.45], [2.96, 5.88, 25.36], [1.36, 1.56, 27.08], [4.39, 10.39, 27.02], [4.31, 4.4, 27.01], [1.68, 7.38, 27.03], [1.91, 10.22, 27.18], [3.96, 1.55, 27.26], [4.09, 7.84, 27.05], [1.83, 3.88, 27.0], [5.67, 11.75, 28.78], [3.04, 5.76, 28.51], [0.07, 5.81, 28.25], [2.83, 11.77, 29.86], [4.64, 7.27, 28.92], [1.44, 4.5, 28.96], [4.43, 1.61, 29.26], [1.2, 10.44, 29.11], [0.12, 8.77, 28.69], [5.84, 2.98, 28.72], [2.98, 3.08, 29.93], [3.34, 8.02, 30.16], [4.81, 1.69, 48.87], [3.45, 3.65, 49.47], [2.27, 3.65, 47.41], [0.93, 1.69, 47.37], [5.22, 1.69, 45.34], [3.6, 3.66, 45.38], [2.29, 3.65, 43.39], [0.95, 1.68, 43.39], [5.24, 1.69, 41.41], [3.63, 3.66, 41.41], [2.29, 3.65, 39.43], [0.95, 1.68, 39.43], [5.24, 1.69, 37.45], [3.63, 3.66, 37.45], [2.3, 3.7, 35.47], [0.98, 1.71, 35.52], [5.24, 1.7, 33.61], [3.63, 3.65, 33.48], [2.24, 3.39, 31.59], [0.6, 1.67, 31.47], [4.81, 5.62, 48.87], [3.45, 7.59, 49.47], [2.27, 7.59, 47.41], [0.93, 5.62, 47.37], [5.22, 5.62, 45.34], [3.6, 7.59, 45.38], [2.29, 7.59, 43.39], [0.95, 5.62, 43.39], [5.24, 5.63, 41.41], [3.63, 7.6, 41.41], [2.29, 7.59, 39.43], [0.95, 5.62, 39.43], [5.24, 5.63, 37.45], [3.63, 7.6, 37.45], [2.3, 7.59, 35.46], [0.92, 5.63, 35.42], [5.29, 5.59, 33.35], [3.69, 7.57, 33.51], [2.35, 7.71, 31.57], [1.07, 5.62, 31.37], [4.81, 9.56, 48.87], [3.45, 11.52, 49.47], [2.27, 11.52, 47.41], [0.93, 9.56, 47.37], [5.22, 9.56, 45.34], [3.6, 11.53, 45.38], [2.29, 11.52, 43.39], [0.95, 9.55, 43.39], [5.24, 9.56, 41.41], [3.63, 11.53, 41.41], [2.29, 11.52, 39.43], [0.95, 9.55, 39.43], [5.24, 9.56, 37.45], [3.63, 11.53, 37.45], [2.27, 11.52, 35.48], [0.93, 9.56, 35.44], [5.18, 9.61, 33.46], [3.61, 11.59, 33.51], [2.21, 11.71, 31.6], [1.01, 9.66, 31.61]], "largest_force_eV_per_A": 0.018}, "notes_on_the_results": {"warnings": ["The crystals have begun to react or mix, and the values include that. These atoms have lost at least half of their shortest bonds to their own crystal, and are bonded to the other: 1 O of PbZrO₃ (from Zr to Al)."]}, "run_times": ["structure search with the learned potential PET-MAD and D3 (180 atoms): 676 s on 16 vCPUs (AMD EPYC).", "r²SCAN+rVV10 potentials and edges of a bulk crystal in our DFT code, 2 runs (4 to 40 atoms): 5 to 16 s each on 16 vCPUs (AMD EPYC, Intel Xeon).", "HSE06 band edges of a bulk crystal in our DFT code (40 atoms): 50 s on 60 vCPUs (AMD EPYC).", "HSE06 band edges of a bulk crystal in our DFT code (4 atoms): 7 s on 16 vCPUs (AMD EPYC).", "r²SCAN+rVV10 relaxation of a slab in our DFT code, 7 runs (60 to 180 atoms): 39 to 3,589 s each on 16 vCPUs (AMD EPYC, Intel Xeon).", "r²SCAN+rVV10 single point of a slab in our DFT code, 7 runs (60 to 180 atoms): 22 to 298 s each on 16 vCPUs (Intel Xeon)."]}